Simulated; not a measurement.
{"material": "Fm-3m HfO₂(110) on Pm-3m TlBr(110)", "family": "junctions of semiconductors and insulators", "design": {"substrate": "TlBr", "film": "HfO2 Fm-3m", "fit": 1}, "method": "One abrupt interface between two stoichiometric slabs in vacuum, at 0 K, with the film strained to the substrate. Indices are on the axes of each space group's standard setting. Each crystal was relaxed beforehand in r²SCAN+rVV10 in VASP. The learned potential PET-MAD ranked its faces and endings, and with D3 chose the arrangement, and but for magnetic metals and some other magnets set the film's thinning and inner displacements and each slab's far face, which DFT holds as they are. r²SCAN+rVV10 in our DFT code (PAW, 480 eV, dipole correction) relaxed up to 6 Å on each side of the interface, and the same atoms of each slab alone, for up to three pairs of endings. The values are those of the pair with the highest work of separation less the cost of its two cuts, which is the potential's less what the bare slabs gain in DFT. Band edges are those of the unstrained bulk crystals in HSE06, plus any spin–orbit shift, lined up by the atoms' potentials in each slab's middle, and followed to the interface along any field there. The spin–orbit shifts of TlBr are HSE06's own, on that build. They're how far the whole zone's edges move, against the mean potential, when the coupling is turned on. The spin–orbit shifts of HfO₂ are from r²SCAN in VASP.", "check_against_measurements": {"summary": "The valence offsets were compared with published measurements on 103 pairs, whatever face was measured, and the conduction offsets on 40, many of them derived from measured gaps. They were 0.91 and 0.93 eV off (root mean square). Half of the valence offsets were within 0.38 eV, but 19 missed by over 1 eV, and the worst by 3.9 eV. Sorted afterwards, those with a face that is said to be made neutral by a partly filled plane, or with a warning of a field, did no better than predicting no change, and those with a gap of over 6 eV were about 1.2 eV off. The work and the dipole are unchecked. About a fifth of the library was added after this comparison: most of its magnets, ordered alloys and semimetals, every crystal of over 24 atoms, and those with Pr, Nd or a noble gas.", "properties": {"valence offset": {"bar": "missed, with a mean error in a change of 0.92 eV, against a bar of 0.35 and 1.76 for predicting no change", "least_change_taken_as_resolved": "0.95 eV"}, "conduction offset": {"bar": "missed, with a mean error in a change of 0.70 eV, against a bar of 0.35 and 1.42 for predicting no change", "least_change_taken_as_resolved": "0.95 eV"}}}, "known_limit": "Our DFT code often warns that a k-mesh, which is shifted off Γ, lacks the crystal's symmetry. For 107 bulk crystals with that warning, the HSE06 gaps were within 0.1 eV of VASP's. Its effect on the slabs is untested.", "warnings": ["Nothing tests how far the two crystals would react in time, or whether this interface could be grown. Other faces, endings or oxygen contents can give very different values."], "caution": "Some of these results are doubtful; see the notes after them.", "substrate": {"formula": "TlBr", "space_group": "Pm-3m", "lattice_lengths_A": [3.952, 3.952, 3.952], "face": "(110)", "cells_in_the_ending": 1, "outer_planes_before_relaxing": "TlBr, TlBr at 2.8 Å", "on_the_relaxed_bare_face": "each element's outermost atom lies at a depth of 0.0 Å for Br and 0.1 Å for Tl", "hse06_gap_eV": 1.81, "r2scan_rvv10_gap_without_spin_orbit_coupling_eV": 2.19, "spin_orbit_coupling_included": true, "bare_ionisation_energy_eV": 5.91, "bare_electron_affinity_eV": 4.1}, "film": {"formula": "HfO2", "space_group": "Fm-3m", "lattice_lengths_A": [5.038, 5.038, 5.038], "face": "(110)", "cells_in_the_ending": 1, "outer_planes_before_relaxing": "HfO₂, HfO₂ at 1.8 Å", "on_the_relaxed_bare_face": "each element's outermost atom lies at a depth of 0.0 Å for O and 0.3 Å for Hf", "note": "The lattice lengths are the unstrained crystal's, and the bare levels the strained film's.", "hse06_gap_eV": 5.43, "r2scan_rvv10_gap_without_spin_orbit_coupling_eV": 4.29, "spin_orbit_coupling_included": true, "bare_ionisation_energy_eV": 6.3, "bare_electron_affinity_eV": 0.87}, "fit": "4 cells of HfO₂(110) on 3 of TlBr(110), with [1-10] along [1-11], in 66.3 Å² and 174 atoms; the film is strained by −3.9% and −3.9% in the plane and +3.7% along its normal", "values": {"valence_offset_eV": -0.71, "conduction_offset_eV": 2.92, "work_of_separation_J_per_m2": 0.65, "shortest_distance_across_A": 2.54, "interface_dipole_eV": -0.32, "alignment": "straddling (type I), with the lower conduction edge in TlBr and the higher valence edge in TlBr"}, "standard_errors": {}, "definitions": {"valence_offset_eV": "The film's valence edge less the substrate's.", "conduction_offset_eV": "The film's conduction edge less the substrate's.", "work_of_separation_J_per_m2": "The energy to part the interface into two relaxed slabs, with the film still strained.", "shortest_distance_across_A": "The shortest distance between an atom of the substrate and one of the film.", "interface_dipole_eV": "How far joining raises the film's levels against the substrate's, from where a common vacuum level puts them."}, "search": ["the learned potential PET-MAD, with D3's dispersion, relaxed 32 placings, and has a work of separation of 0.68 J/m² for this one", "TlBr ends, before relaxing and in one cell of its face, in TlBr, TlBr at 2.8 Å", "HfO₂ ends, before relaxing and in one cell of its face, in HfO₂, HfO₂ at 1.8 Å"], "other_endings": [], "bonding": "shortest distance across 2.54 Å (O–Tl, the film's atom first); contacts within 1.17 times their covalent radii and 0.7 Å of both atoms' shortest: Hf–Br 3.0 per nm² at 2.91 Å, Hf–Tl 3.0 per nm² at 3.36–3.37 Å", "structure": {"cell_A": [[3.952, 5.589, 0.0], [-7.905, 5.589, 0.0], [0.0, 0.0, 51.84]], "symbols": "Tl Br Tl Br Tl Br Tl Br Tl Br Tl Br Tl Br Tl Br Tl Br Tl Br Tl Br Tl Br Tl Br Tl Br Tl Br Tl Br Tl Br Tl Br Tl Br Tl Br Tl Br Hf O O Hf O O Hf O O Hf O O Hf O O Hf O O Hf O O Hf O O Hf O O Hf O O Hf O O Hf O O Hf O O Hf O O Hf O O Hf O O Hf O O Hf O O Hf O O Hf O O Hf O O Hf O O Hf O O Hf O O Hf O O Hf O O Hf O O Hf O O Hf O O Hf O O Hf O O Hf O O Hf O O Hf O O Hf O O Hf O O Hf O O Hf O O Hf O O Hf O O Hf O O Hf O O Hf O O Hf O O", "substrate_atoms": 42, "positions_from_the_learned_potential_A": [[3.94, 5.58, 6.8], [-1.99, 8.39, 6.8], [-3.96, 8.39, 9.55], [-5.94, 5.59, 9.54], [-3.95, 5.59, 12.42], [-1.98, 8.38, 12.42], [-3.95, 8.38, 15.22], [-1.98, 5.59, 15.22], [-3.95, 5.59, 18.01], [-1.98, 8.38, 18.01], [-3.89, 8.22, 20.9], [-1.89, 5.54, 20.81], [-3.94, 5.6, 24.1], [-1.98, 8.38, 23.37], [-0.02, 5.58, 6.8], [1.96, 2.8, 6.8], [-0.01, 2.8, 9.55], [1.97, 5.59, 9.54], [0.0, 0.0, 12.42], [1.98, 2.79, 12.42], [0.0, 2.79, 15.22], [-5.93, 5.59, 15.22], [0.0, 0.0, 18.01], [-5.93, 8.38, 18.01], [-0.0, 2.8, 20.72], [-6.0, 5.63, 20.8], [-7.8, 5.58, 23.5], [-5.68, 8.62, 23.81], [-3.97, 5.58, 6.8], [-1.99, 2.8, 6.8], [-0.01, 8.39, 9.55], [-1.99, 5.59, 9.54], [0.0, 5.59, 12.42], [-1.98, 2.79, 12.42], [-3.95, 2.79, 15.22], [1.98, 5.59, 15.22], [0.0, 5.59, 18.01], [-1.98, 2.79, 18.01], [-4.0, 2.95, 20.91], [1.99, 5.59, 21.02], [-0.04, 5.59, 23.52], [-2.21, 2.6, 23.81], [-6.91, 5.63, 44.78], [-2.96, 9.12, 45.03], [-0.98, 7.72, 45.04], [-1.98, 8.42, 43.29], [-3.94, 3.52, 43.13], [-3.97, 7.74, 43.13], [-4.93, 8.42, 41.23], [-2.93, 9.1, 41.29], [-1.0, 7.73, 41.29], [-1.97, 8.42, 39.44], [-1.95, 6.31, 39.44], [-5.95, 4.94, 39.44], [-4.94, 8.42, 37.59], [-2.94, 9.1, 37.59], [-1.01, 7.74, 37.59], [-1.97, 8.42, 35.75], [-1.95, 6.31, 35.75], [-3.97, 7.74, 35.75], [-4.94, 8.42, 33.9], [-2.94, 9.1, 33.9], [-1.01, 7.74, 33.9], [-1.97, 8.42, 32.05], [-1.95, 6.31, 32.05], [-3.97, 7.74, 32.05], [-4.92, 8.41, 30.24], [-2.94, 9.09, 30.18], [-1.0, 7.74, 30.18], [-1.97, 8.42, 28.14], [-1.97, 6.31, 28.36], [-3.98, 7.72, 28.28], [-4.98, 8.45, 26.62], [-2.97, 9.13, 26.45], [-0.97, 7.7, 26.45], [-2.96, 2.83, 44.78], [0.99, 6.32, 45.03], [2.98, 4.92, 45.04], [1.98, 5.63, 43.29], [0.01, 0.73, 43.13], [-0.02, 4.94, 43.13], [-0.98, 5.62, 41.23], [1.03, 6.3, 41.29], [2.95, 4.94, 41.29], [1.98, 5.62, 39.44], [2.0, 3.51, 39.44], [-2.0, 2.15, 39.44], [-0.98, 5.62, 37.59], [1.02, 6.31, 37.59], [2.94, 4.94, 37.59], [1.98, 5.62, 35.75], [2.0, 3.51, 35.75], [-0.02, 4.94, 35.75], [-0.98, 5.62, 33.9], [1.02, 6.31, 33.9], [2.94, 4.94, 33.9], [1.98, 5.62, 32.05], [2.0, 3.51, 32.05], [-0.02, 4.94, 32.05], [-0.99, 5.63, 30.27], [1.03, 6.32, 30.22], [2.93, 4.93, 30.22], [1.98, 5.62, 28.28], [2.01, 3.52, 28.34], [-0.0, 4.95, 28.44], [-0.94, 5.62, 26.76], [0.99, 6.28, 26.49], [2.98, 4.96, 26.49], [-4.94, 8.42, 44.78], [-4.94, 6.32, 45.03], [-2.95, 4.92, 45.04], [-3.95, 5.63, 43.29], [-1.96, 6.32, 43.13], [-5.95, 4.94, 43.13], [-6.91, 5.62, 41.23], [-4.9, 6.3, 41.29], [-2.97, 4.94, 41.29], [-3.95, 5.62, 39.44], [-3.92, 3.51, 39.44], [-3.97, 7.74, 39.44], [-6.91, 5.62, 37.59], [-4.91, 6.31, 37.59], [-2.98, 4.94, 37.59], [-3.95, 5.62, 35.75], [-3.92, 3.51, 35.75], [-5.95, 4.94, 35.75], [-6.91, 5.62, 33.9], [-4.91, 6.31, 33.9], [-2.98, 4.94, 33.9], [-3.95, 5.62, 32.05], [-3.92, 3.51, 32.05], [-5.95, 4.94, 32.05], [-6.9, 5.61, 30.27], [-4.91, 6.31, 30.19], [-2.99, 4.94, 30.19], [-3.94, 5.62, 28.15], [-3.91, 3.53, 28.28], [-5.92, 4.94, 28.37], [-6.95, 5.63, 26.76], [-4.96, 6.29, 26.36], [-2.93, 4.95, 26.36], [-0.99, 5.63, 44.78], [-0.99, 3.53, 45.03], [1.0, 2.13, 45.04], [0.0, 2.83, 43.29], [1.99, 3.52, 43.13], [-2.0, 2.15, 43.13], [-2.96, 2.83, 41.23], [-0.95, 3.51, 41.29], [0.98, 2.14, 41.29], [0.0, 2.83, 39.44], [0.03, 0.72, 39.44], [-0.02, 4.94, 39.44], [-2.96, 2.83, 37.59], [-0.96, 3.51, 37.59], [0.97, 2.15, 37.59], [0.0, 2.83, 35.75], [0.03, 0.72, 35.75], [-2.0, 2.15, 35.75], [-2.96, 2.83, 33.9], [-0.96, 3.51, 33.9], [0.97, 2.15, 33.9], [0.0, 2.83, 32.05], [0.03, 0.72, 32.05], [-2.0, 2.15, 32.05], [-2.97, 2.84, 30.24], [-0.97, 3.5, 30.21], [0.98, 2.16, 30.21], [0.01, 2.83, 28.29], [0.02, 0.7, 28.44], [-2.0, 2.13, 28.35], [-2.9, 2.79, 26.62], [-0.95, 3.57, 26.57], [0.96, 2.09, 26.57]], "relaxed_positions_A": [[3.94, 5.58, 6.8], [-1.99, 8.39, 6.8], [-3.96, 8.39, 9.55], [-5.94, 5.59, 9.54], [-3.95, 5.59, 12.42], [-1.98, 8.38, 12.42], [-3.95, 8.38, 15.22], [-1.98, 5.59, 15.22], [-3.95, 5.59, 18.01], [-1.98, 8.38, 18.01], [-3.89, 8.22, 20.9], [-1.89, 5.54, 20.79], [-3.95, 5.6, 24.11], [-1.97, 8.38, 23.38], [-0.02, 5.58, 6.8], [1.96, 2.8, 6.8], [-0.01, 2.8, 9.55], [1.97, 5.59, 9.54], [0.0, 0.0, 12.42], [1.98, 2.79, 12.42], [0.0, 2.79, 15.22], [-5.93, 5.59, 15.22], [0.0, 0.0, 18.01], [-5.93, 8.38, 18.01], [0.0, 2.8, 20.73], [-6.0, 5.63, 20.79], [-7.83, 5.57, 23.5], [-5.7, 8.61, 23.79], [-3.97, 5.58, 6.8], [-1.99, 2.8, 6.8], [-0.01, 8.39, 9.55], [-1.99, 5.59, 9.54], [0.0, 5.59, 12.42], [-1.98, 2.79, 12.42], [-3.95, 2.79, 15.22], [1.98, 5.59, 15.22], [0.0, 5.59, 18.01], [-1.98, 2.79, 18.01], [-4.0, 2.95, 20.91], [1.99, 5.59, 21.01], [-0.01, 5.6, 23.51], [-2.19, 2.6, 23.79], [-6.91, 5.62, 44.77], [-2.96, 9.12, 45.03], [-0.98, 7.71, 45.04], [-1.97, 8.42, 43.29], [-3.94, 3.52, 43.13], [-3.97, 7.74, 43.12], [-4.93, 8.41, 41.22], [-2.92, 9.09, 41.29], [-1.0, 7.73, 41.29], [-1.97, 8.42, 39.44], [-1.95, 6.3, 39.44], [-5.95, 4.94, 39.44], [-4.93, 8.42, 37.59], [-2.93, 9.1, 37.59], [-1.01, 7.74, 37.59], [-1.97, 8.42, 35.74], [-1.95, 6.3, 35.74], [-3.97, 7.74, 35.74], [-4.93, 8.42, 33.9], [-2.93, 9.1, 33.9], [-1.01, 7.74, 33.9], [-1.97, 8.42, 32.05], [-1.95, 6.3, 32.05], [-3.97, 7.74, 32.05], [-4.92, 8.41, 30.23], [-2.94, 9.09, 30.18], [-1.0, 7.74, 30.17], [-1.97, 8.42, 28.14], [-1.97, 6.3, 28.36], [-3.99, 7.71, 28.28], [-4.98, 8.46, 26.61], [-2.97, 9.13, 26.45], [-0.97, 7.7, 26.46], [-2.96, 2.83, 44.77], [0.99, 6.32, 45.03], [2.98, 4.92, 45.04], [1.98, 5.63, 43.29], [0.02, 0.73, 43.13], [-0.02, 4.94, 43.12], [-0.98, 5.62, 41.22], [1.03, 6.3, 41.29], [2.96, 4.94, 41.29], [1.98, 5.62, 39.44], [2.01, 3.51, 39.44], [-1.99, 2.15, 39.44], [-0.98, 5.62, 37.59], [1.02, 6.3, 37.59], [2.95, 4.94, 37.59], [1.98, 5.62, 35.74], [2.01, 3.51, 35.74], [-0.02, 4.94, 35.74], [-0.98, 5.62, 33.9], [1.02, 6.3, 33.9], [2.95, 4.94, 33.9], [1.98, 5.62, 32.05], [2.01, 3.51, 32.05], [-0.02, 4.94, 32.05], [-0.99, 5.63, 30.26], [1.03, 6.32, 30.21], [2.93, 4.93, 30.21], [1.98, 5.62, 28.26], [2.01, 3.53, 28.33], [-0.0, 4.96, 28.43], [-0.95, 5.61, 26.74], [0.98, 6.27, 26.46], [2.98, 4.97, 26.46], [-4.94, 8.42, 44.77], [-4.94, 6.32, 45.03], [-2.95, 4.92, 45.04], [-3.95, 5.63, 43.29], [-1.96, 6.32, 43.13], [-5.95, 4.94, 43.12], [-6.91, 5.62, 41.22], [-4.9, 6.3, 41.29], [-2.97, 4.94, 41.29], [-3.95, 5.62, 39.44], [-3.92, 3.51, 39.44], [-3.97, 7.74, 39.44], [-6.91, 5.62, 37.59], [-4.91, 6.3, 37.59], [-2.98, 4.94, 37.59], [-3.95, 5.62, 35.74], [-3.92, 3.51, 35.74], [-5.95, 4.94, 35.74], [-6.91, 5.62, 33.9], [-4.91, 6.3, 33.9], [-2.98, 4.94, 33.9], [-3.95, 5.62, 32.05], [-3.92, 3.51, 32.05], [-5.95, 4.94, 32.05], [-6.91, 5.61, 30.26], [-4.9, 6.3, 30.18], [-2.99, 4.94, 30.19], [-3.95, 5.62, 28.17], [-3.9, 3.53, 28.28], [-5.92, 4.94, 28.36], [-6.94, 5.63, 26.74], [-4.96, 6.29, 26.35], [-2.93, 4.95, 26.34], [-0.99, 5.62, 44.77], [-0.99, 3.53, 45.03], [1.0, 2.13, 45.04], [0.0, 2.83, 43.29], [1.99, 3.52, 43.13], [-1.99, 2.15, 43.12], [-2.96, 2.83, 41.22], [-0.95, 3.5, 41.29], [0.98, 2.14, 41.29], [0.01, 2.83, 39.44], [0.03, 0.71, 39.44], [-0.02, 4.94, 39.44], [-2.96, 2.83, 37.59], [-0.96, 3.51, 37.59], [0.97, 2.15, 37.59], [0.01, 2.83, 35.74], [0.03, 0.71, 35.74], [-1.99, 2.15, 35.74], [-2.96, 2.83, 33.9], [-0.96, 3.51, 33.9], [0.97, 2.15, 33.9], [0.01, 2.83, 32.05], [0.03, 0.71, 32.05], [-1.99, 2.15, 32.05], [-2.97, 2.84, 30.23], [-0.97, 3.5, 30.2], [0.98, 2.16, 30.2], [0.01, 2.83, 28.27], [0.01, 0.7, 28.43], [-2.0, 2.13, 28.33], [-2.91, 2.79, 26.61], [-0.95, 3.57, 26.56], [0.96, 2.09, 26.56]], "largest_force_eV_per_A": 0.042}, "notes_on_the_results": {"warnings": ["In the slab of HfO₂, the elements' potentials have shifted from the bulk's by amounts that differ by 0.45 eV, and their mean places its edges.", "The comparison with measurements had no search of the whole zone, and took every spin–orbit shift from r²SCAN, so it doesn't test how the edges of TlBr are found here."]}, "run_times": ["structure search with the learned potential PET-MAD and D3 (174 atoms): 279 s on 16 vCPUs (AMD EPYC).", "r²SCAN+rVV10 potentials and edges of a bulk crystal in our DFT code, 2 runs (2 to 3 atoms): 5 to 7 s each on 16 vCPUs (Intel Xeon).", "HSE06 band edges of a bulk crystal in our DFT code, 2 runs (2 to 3 atoms): 5 to 8 s each on 16 vCPUs (AMD EPYC, Intel Xeon).", "r²SCAN+rVV10 relaxation of a slab in our DFT code, 3 runs (42 to 174 atoms): 22 to 586 s each on 16 vCPUs (AMD EPYC, Intel Xeon).", "r²SCAN+rVV10 single point of a slab in our DFT code, 3 runs (42 to 174 atoms): 14 to 360 s each on 16 vCPUs (AMD EPYC, Intel Xeon).", "HSE06 band edges of TlBr, at listed points and over the zone, in our DFT code (2 atoms): 7 s on 16 vCPUs (AMD EPYC).", "HSE06 band edges of TlBr over the zone, without and with spin–orbit coupling, each started from r²SCAN, in our DFT code (2 atoms): 58 s on 16 vCPUs (Intel Xeon).", "HSE06 band edges of HfO₂, at listed points and over the zone, in our DFT code (3 atoms): 7 s on 16 vCPUs (Intel Xeon)."]}